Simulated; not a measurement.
{"material": "Fm-3m Cu(111) on P2₁/m PbTi₃O₇(001)", "family": "metals on semiconductors and insulators", "design": {"substrate": "PbTi3O7", "film": "Cu", "fit": 1}, "method": "One abrupt interface between two stoichiometric slabs in vacuum, at 0 K, with the film strained to the substrate. Indices are on the axes of each space group's standard setting. Each crystal was relaxed beforehand in r²SCAN+rVV10 in VASP. The learned potential PET-MAD ranked its faces and endings, and with D3 chose the arrangement, and but for magnetic metals and some other magnets set the film's thinning and inner displacements and each slab's far face, which DFT holds as they are. r²SCAN+rVV10 in our DFT code (PAW, 480 eV, dipole correction) relaxed up to 6 Å on each side of the interface, and the same atoms of each slab alone, for up to three pairs of endings. The values are those of the pair with the highest work of separation less the cost of its two cuts, which is the potential's less what the bare slabs gain in DFT. Band edges are those of the unstrained bulk crystals in HSE06, plus any spin–orbit shift from r²SCAN in VASP, lined up by the atoms' potentials in each slab's middle, and followed to the interface along any field there.", "check_against_measurements": {"summary": "The barriers were compared with published measurements on 249 pairs, whatever face was measured and with a pair's two barriers related by its measured gap, and were 0.45 eV off for electrons and 0.53 for holes (root mean square), with the largest misses on wide gaps. Their differences between two substrates under one metal beat predicting none, though for electrons only narrowly without the gaps of over 5 eV, but those between two metals on one substrate didn't: they were 0.44 eV off against 0.38, though 70% of those measured at 0.2 eV or more had the right sign. The works were compared with those of 62 pairs, mostly from liquid drops on ceramics or glass and then raised by 28% (the median by which the solid metals' calculated surface energies exceed their liquids' measured surface tensions), and were 0.76 J/m² too high on average, most of all on nitrides, SiC and diamond, and their differences were worse than predicting none (1.04 against 0.54 J/m²). The dipole is unchecked. Where two metals' barriers were calculated to differ by 0.65 eV or more, the measured difference was typically a third of that, so a ranking of metals is the calculation's, and may not hold in real contacts. The 25 electron barriers that were calculated at 0.6 eV or less, with 1.5 eV or more for holes, were 0.5 eV too low on average. About a fifth of the library was added after this comparison: most of its magnets, ordered alloys and semimetals, every crystal of over 24 atoms, and those with Pr, Nd or a noble gas. Eleven electron barriers with those metals, seven of them Cr's, were then 0.77 eV off, or 0.43 without Cr on BN, which was 2.2 eV too low. Three more were stopped unfinished.", "properties": {"electron barrier": {"bar": "missed, with an error in a change of substrate of 0.63 eV, against a bar of 0.40 and 1.31 for predicting no change", "least_change_taken_as_resolved": "0.65 eV"}, "hole barrier": {"bar": "missed, with an error in a change of substrate of 0.80 eV, against a bar of 0.40 and 1.71 for predicting no change", "least_change_taken_as_resolved": "0.8 eV"}}, "failed": {"a barrier's change between two metals on one substrate": "an error of 0.44 eV, against a bar of 0.40 and 0.38 for predicting no change", "work of separation": "an error in a change of 1.04 J/m², against a bar of 0.45 and 0.54 for predicting no change"}}, "warnings": ["Nothing tests how far the two crystals would react in time, or whether this interface could be grown. Other faces, endings or oxygen contents can give very different values."], "caution": "Some of these results are doubtful; see the notes after them.", "substrate": {"formula": "PbTi3O7", "space_group": "P2_1/m", "lattice_lengths_A": [6.585, 3.808, 10.722], "face": "(001)", "cells_in_the_ending": 1, "outer_planes_before_relaxing": "O, TiO at 0.8 Å, O at 1.0 Å, Ti at 1.6 Å", "on_the_relaxed_bare_face": "each element's outermost atom lies at a depth of 0.0 Å for O, 0.7 Å for Ti and 5.8 Å for Pb", "hse06_gap_eV": 3.29, "r2scan_rvv10_gap_without_spin_orbit_coupling_eV": 2.32, "spin_orbit_coupling_included": true, "bare_ionisation_energy_eV": 7.19, "bare_electron_affinity_eV": 3.9}, "film": {"formula": "Cu", "space_group": "Fm-3m", "lattice_lengths_A": [3.569, 3.569, 3.569], "face": "(111)", "cells_in_the_ending": 1, "outer_planes_before_relaxing": "Cu, Cu at 2.1 Å", "note": "The lattice lengths are the unstrained crystal's, and the bare levels the strained film's.", "bare_work_function_eV": 4.87}, "fit": "9 cells of Cu(111) on 2 of PbTi₃O₇(001), with [1-10] along [1-10], in 50.1 Å² and 142 atoms; the film is strained by +0.6% and +0.4% in the plane and −0.2% along its normal", "values": {"electron_barrier_eV": 0.84, "hole_barrier_eV": 2.44, "work_of_separation_J_per_m2": 1.01, "shortest_distance_across_A": 1.99, "interface_dipole_eV": 0.13}, "standard_errors": {"work_of_separation_J_per_m2": 0.01, "electron_barrier_eV": 0.06, "hole_barrier_eV": 0.06, "interface_dipole_eV": 0.61}, "definitions": {"electron_barrier_eV": "The substrate's conduction edge less the Fermi level.", "hole_barrier_eV": "The Fermi level less the substrate's valence edge.", "work_of_separation_J_per_m2": "The energy to part the interface into two relaxed slabs, with the film still strained.", "shortest_distance_across_A": "The shortest distance between an atom of the substrate and one of the film.", "interface_dipole_eV": "How far joining raises the film's levels against the substrate's, from where a common vacuum level puts them.", "standard_errors": "Rough allowances for tied endings, a field in a slab, charge in r²SCAN's bands or a semimetal's gap on the k-mesh. They aren't statistical, and leave out the method's own error."}, "search": ["the learned potential PET-MAD, with D3's dispersion, relaxed 32 placings of 2 pairs of endings, and has a work of separation of 1.23 J/m² for this one", "PbTi₃O₇ ends, before relaxing and in one cell of its face, in O, TiO at 0.8 Å, O at 1.0 Å, Ti at 1.6 Å"], "other_endings": ["in the same DFT with PbTi₃O₇ ending in PbO, TiO at 0.9 Å, O at 1.3 Å, O₂ at 2.5 Å, which ranks 0.02 J/m² behind: electron barrier 0.72 eV, hole barrier 2.57 eV, dipole +1.36 eV and work of separation 0.99 J/m², with a bare ionisation energy of 6.09 eV for PbTi₃O₇ and Cu–O nearest across (its joined cell's furthest atom, of O, moved 1.59 Å; less sure, for a rearranged joined cell)", "another pair of endings ties with the first, in this ranking or in the potential's alone, so its values could have come first"], "bonding": "shortest distance across 1.99 Å (Cu–O, the film's atom first); contacts within 1.17 times their covalent radii and 0.7 Å of both atoms' shortest: Cu–O 8.0 per nm² at 1.99–2.24 Å, Cu–Ti 8.0 per nm² at 2.60–3.09 Å", "structure": {"cell_A": [[3.808, 6.585, 0.0], [-3.808, 6.585, 0.0], [0.0, 0.0, 46.08]], "symbols": "O Pb Ti O O O O Ti Pb O O Ti O O Ti O O Ti O O Ti O O Pb Ti O O O O Ti Pb O O Ti O O Ti O O Ti O O Ti O O Pb Ti O O O O Ti Pb O O Ti O O Ti O O Ti O O Ti O O Pb Ti O O O O Ti Pb O O Ti O O Ti O O Ti O O Ti O Cu Cu Cu Cu Cu Cu Cu Cu Cu Cu Cu Cu Cu Cu Cu Cu Cu Cu Cu Cu Cu Cu Cu Cu Cu Cu Cu Cu Cu Cu Cu Cu Cu Cu Cu Cu Cu Cu Cu Cu Cu Cu Cu Cu Cu Cu Cu Cu Cu Cu Cu Cu Cu Cu", "substrate_atoms": 88, "positions_from_the_learned_potential_A": [[-0.95, 7.76, 7.01], [0.95, 2.67, 7.26], [2.85, 6.39, 8.21], [0.95, 6.57, 8.5], [-0.95, 11.15, 8.17], [0.95, 2.52, 9.57], [-0.96, 7.14, 10.03], [-2.86, 7.36, 10.3], [-0.95, 10.41, 10.42], [0.95, 5.47, 11.02], [-2.86, 7.72, 12.19], [0.95, 5.73, 12.81], [0.95, 3.81, 13.1], [2.86, 5.81, 13.22], [0.95, 2.18, 13.78], [-0.95, 8.5, 14.24], [-2.86, 6.68, 14.69], [2.86, 6.42, 15.15], [0.95, 2.79, 15.72], [-0.95, 11.37, 15.83], [-0.95, 9.45, 16.12], [-0.95, 7.48, 16.75], [-0.95, 9.74, 17.92], [0.95, 4.88, 18.17], [-0.95, 7.86, 18.7], [-2.86, 8.07, 18.99], [2.86, 6.07, 19.19], [0.95, 4.05, 20.36], [-0.95, 8.64, 20.56], [0.95, 2.26, 20.85], [2.86, 5.24, 21.38], [-2.86, 6.97, 21.63], [0.95, 2.61, 22.8], [-2.85, 7.23, 23.42], [0.94, 5.3, 23.62], [-0.95, 7.29, 23.88], [0.95, 3.7, 24.33], [-0.95, 10.08, 24.82], [-2.85, 8.2, 25.28], [-0.96, 7.91, 25.8], [0.95, 4.46, 26.2], [2.98, 6.33, 26.67], [-0.98, 11.0, 26.61], [-1.06, 9.13, 27.24], [2.85, 7.76, 7.01], [0.95, 9.25, 7.26], [-0.96, 6.39, 8.21], [-2.86, 6.57, 8.5], [-0.95, 4.56, 8.17], [0.95, 9.1, 9.57], [2.85, 7.14, 10.03], [0.95, 7.36, 10.3], [-0.95, 3.82, 10.42], [-2.86, 5.47, 11.02], [0.95, 7.72, 12.19], [-2.86, 5.73, 12.81], [0.95, 10.39, 13.1], [-0.95, 5.81, 13.22], [0.95, 8.76, 13.78], [-0.95, 1.92, 14.24], [0.95, 6.68, 14.69], [-0.95, 6.42, 15.15], [0.95, 9.37, 15.72], [-0.95, 4.78, 15.83], [-0.95, 2.87, 16.12], [2.86, 7.48, 16.75], [-0.95, 3.15, 17.92], [0.95, 11.46, 18.17], [2.86, 7.86, 18.7], [0.95, 8.07, 18.99], [-0.95, 6.07, 19.19], [0.95, 10.63, 20.36], [-0.95, 2.05, 20.56], [0.95, 8.84, 20.85], [-0.95, 5.24, 21.38], [0.95, 6.97, 21.63], [0.95, 9.19, 22.83], [0.96, 7.22, 23.42], [-2.85, 5.32, 23.71], [2.85, 7.28, 23.88], [0.95, 10.27, 24.36], [-0.95, 3.48, 24.83], [0.95, 8.13, 25.36], [2.88, 7.91, 25.8], [0.95, 10.85, 26.32], [-1.08, 6.33, 26.68], [-0.96, 4.41, 26.62], [-0.83, 2.53, 27.26], [-0.35, 5.49, 39.07], [-0.36, 6.95, 37.05], [-1.62, 6.22, 35.03], [-0.36, 5.51, 33.0], [-0.35, 6.97, 30.93], [-1.58, 6.23, 28.8], [0.92, 7.68, 39.07], [0.91, 9.14, 37.05], [-0.35, 8.42, 35.03], [0.92, 7.69, 32.99], [0.92, 9.16, 30.95], [-0.34, 8.44, 28.95], [-1.62, 3.29, 39.07], [-1.62, 4.75, 37.05], [0.92, 10.61, 35.03], [-1.62, 3.3, 32.99], [-1.63, 4.79, 30.99], [0.92, 10.7, 28.96], [0.92, 3.29, 39.07], [0.91, 4.75, 37.05], [-0.35, 4.03, 35.03], [0.92, 3.29, 33.02], [0.92, 4.77, 31.05], [-0.35, 4.06, 29.09], [2.18, 5.49, 39.07], [2.18, 6.95, 37.05], [0.92, 6.22, 35.03], [2.19, 5.51, 33.0], [2.19, 6.97, 30.93], [0.92, 6.19, 28.95], [-0.35, 1.1, 39.07], [-0.36, 2.56, 37.05], [2.19, 8.42, 35.03], [-0.34, 1.08, 32.99], [-0.34, 2.54, 31.01], [2.17, 8.44, 28.95], [-1.62, 7.68, 39.07], [-1.62, 9.14, 37.05], [0.92, 1.83, 35.03], [-1.63, 7.67, 32.99], [-1.63, 9.13, 31.0], [0.91, 1.85, 28.93], [-0.35, 9.88, 39.07], [-0.36, 11.34, 37.05], [2.19, 4.03, 35.03], [-0.35, 9.88, 32.99], [-0.34, 11.38, 30.99], [2.18, 4.06, 29.09], [-2.89, 5.49, 39.07], [-2.89, 6.95, 37.05], [3.46, 6.22, 35.03], [-2.89, 5.5, 32.99], [-2.89, 6.94, 30.86], [3.42, 6.22, 28.8]], "relaxed_positions_A": [[-0.95, 7.76, 7.01], [0.95, 2.67, 7.26], [2.85, 6.39, 8.21], [0.95, 6.57, 8.5], [-0.95, 11.15, 8.17], [0.95, 2.52, 9.57], [-0.96, 7.14, 10.03], [-2.86, 7.36, 10.3], [-0.95, 10.41, 10.42], [0.95, 5.47, 11.02], [-2.86, 7.72, 12.19], [0.95, 5.73, 12.81], [0.95, 3.81, 13.1], [2.86, 5.81, 13.22], [0.95, 2.18, 13.78], [-0.95, 8.5, 14.24], [-2.86, 6.68, 14.69], [2.86, 6.42, 15.15], [0.95, 2.79, 15.72], [-0.95, 11.37, 15.83], [-0.95, 9.45, 16.12], [-0.95, 7.48, 16.75], [-0.95, 9.74, 17.92], [0.95, 4.88, 18.17], [-0.95, 7.86, 18.7], [-2.86, 8.07, 18.99], [2.86, 6.07, 19.19], [0.95, 4.05, 20.36], [-0.95, 8.64, 20.56], [0.95, 2.26, 20.85], [2.86, 5.24, 21.38], [-2.86, 6.97, 21.63], [0.95, 2.61, 22.79], [-2.86, 7.24, 23.43], [0.95, 5.31, 23.62], [-0.95, 7.27, 23.87], [0.95, 3.7, 24.34], [-0.95, 10.06, 24.81], [-2.86, 8.19, 25.28], [-0.96, 7.9, 25.8], [0.95, 4.42, 26.19], [2.95, 6.32, 26.7], [-0.96, 11.0, 26.64], [-1.01, 9.1, 27.22], [2.85, 7.76, 7.01], [0.95, 9.25, 7.26], [-0.96, 6.39, 8.21], [-2.86, 6.57, 8.5], [-0.95, 4.56, 8.17], [0.95, 9.1, 9.57], [2.85, 7.14, 10.03], [0.95, 7.36, 10.3], [-0.95, 3.82, 10.42], [-2.86, 5.47, 11.02], [0.95, 7.72, 12.19], [-2.86, 5.73, 12.81], [0.95, 10.39, 13.1], [-0.95, 5.81, 13.22], [0.95, 8.76, 13.78], [-0.95, 1.92, 14.24], [0.95, 6.68, 14.69], [-0.95, 6.42, 15.15], [0.95, 9.37, 15.72], [-0.95, 4.78, 15.83], [-0.95, 2.87, 16.12], [2.86, 7.48, 16.75], [-0.95, 3.15, 17.92], [0.95, 11.46, 18.17], [2.86, 7.86, 18.7], [0.95, 8.07, 18.99], [-0.95, 6.07, 19.19], [0.95, 10.63, 20.36], [-0.95, 2.05, 20.56], [0.95, 8.84, 20.85], [-0.95, 5.24, 21.38], [0.95, 6.97, 21.63], [0.95, 9.2, 22.81], [0.95, 7.23, 23.43], [-2.85, 5.31, 23.69], [2.85, 7.27, 23.87], [0.95, 10.28, 24.37], [-0.95, 3.46, 24.82], [0.95, 8.14, 25.33], [2.87, 7.9, 25.8], [0.95, 10.88, 26.29], [-1.05, 6.32, 26.7], [-0.94, 4.41, 26.64], [-0.89, 2.51, 27.23], [-0.35, 5.53, 39.18], [-0.35, 6.99, 37.16], [-1.62, 6.27, 35.13], [-0.36, 5.55, 33.1], [-0.36, 7.02, 31.0], [-1.59, 6.27, 28.87], [0.92, 7.72, 39.18], [0.91, 9.19, 37.16], [-0.35, 8.46, 35.13], [0.92, 7.73, 33.07], [0.92, 9.2, 31.01], [-0.35, 8.52, 29.0], [-1.62, 3.33, 39.18], [-1.62, 4.8, 37.16], [0.92, 10.66, 35.13], [-1.63, 3.34, 33.08], [-1.63, 4.84, 31.06], [0.92, 10.74, 29.04], [0.92, 3.33, 39.18], [0.91, 4.8, 37.16], [-0.35, 4.07, 35.13], [0.92, 3.33, 33.11], [0.92, 4.83, 31.12], [-0.33, 4.13, 29.16], [2.19, 5.53, 39.18], [2.18, 6.99, 37.16], [0.92, 6.27, 35.13], [2.2, 5.55, 33.1], [2.2, 7.02, 30.99], [0.92, 6.28, 29.02], [-0.35, 1.14, 39.18], [-0.35, 2.6, 37.16], [2.19, 8.46, 35.13], [-0.34, 1.13, 33.07], [-0.34, 2.61, 31.07], [2.18, 8.52, 28.99], [-1.62, 7.72, 39.18], [-1.62, 9.19, 37.16], [0.92, 1.88, 35.13], [-1.63, 7.72, 33.07], [-1.63, 9.2, 31.07], [0.92, 1.89, 29.04], [-0.35, 9.92, 39.18], [-0.35, 11.38, 37.16], [2.19, 4.07, 35.13], [-0.34, 9.92, 33.08], [-0.34, 11.42, 31.06], [2.17, 4.13, 29.15], [-2.89, 5.53, 39.18], [-2.89, 6.99, 37.16], [3.46, 6.27, 35.13], [-2.89, 5.54, 33.09], [-2.89, 6.99, 30.95], [3.44, 6.27, 28.86]], "largest_force_eV_per_A": 0.041}, "notes_on_the_results": {"known_limit": "Against measurements of liquid metals on crystals with a gap, this method's works of separation did worse than predicting no change. They are those of ideal, clean faces, and can be many times the measured ones, above all on diamond, SiC and nitrides. "}, "run_times": ["structure search with the learned potential PET-MAD and D3 (142 atoms): 227 s on 16 vCPUs (Intel Xeon).", "r²SCAN+rVV10 potentials and edges of a bulk crystal in our DFT code (22 atoms): 18 s on 16 vCPUs (AMD EPYC).", "HSE06 band edges of a bulk crystal in our DFT code (22 atoms): 10 s on 60 vCPUs (AMD EPYC).", "r²SCAN+rVV10 relaxation of a slab in our DFT code, 5 runs (54 to 142 atoms): 86 to 1,378 s each on 16 vCPUs (AMD EPYC).", "r²SCAN+rVV10 single point of a slab in our DFT code, 2 runs (142 atoms): 471 to 552 s each on 60 vCPUs (Intel Xeon).", "r²SCAN+rVV10 single point of a slab in our DFT code, 3 runs (54 to 88 atoms): 103 to 148 s each on 16 vCPUs (AMD EPYC, Intel Xeon)."]}